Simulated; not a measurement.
{"series": "Clusters of 5 atoms on bare Ge(100), with buckled dimers (p(2×2))", "what_changes": "the metal", "about": "These values are gathered from the members' own records, and the series may have further members that aren't given here. A pair of members is compared in the methods that have both. The methods disagree on it if two put it in opposite orders, each by more than any stated margin, and it's otherwise too close to tell if one is within that margin. Signs are counted likewise. A percentage is null where the mean size is within the margin. Agreement between methods doesn't show that they're right.", "quantities": [{"quantity": "heaped less flat, for the whole cluster (positive if flat is lower), in eV", "methods_and_checks": ["Slab DFT in our DFT code, on the lowest flat and heaped clusters that a search with learned potentials and DFT found. Each semilocal method relaxed those, and any hybrid's or VASP's values are single points. A positive binding is a gain. One that breaks or much stretches a bond of the slab counts as reacted, and is used only where no other was found, or where most clusters react. A cluster is heaped if an atom sits on top of others, or stands over 1.2 Å above one and clearly further from the slab, so an upright one counts. Any other is called flat, and can be tilted, puckered or even three-dimensional. Either may be a saddle. This method missed our own marks against measurements. In r²SCAN+rVV10, dimers' binding on metals had a median error of 47% (0.09 eV; always guessing the measured median gives 34%), too strong in 6 of 14, with the right sign in 10 of 11 changes over 0.1 eV. Lone atoms' binding, nearly all on metals, had a median error of 26% (0.53 eV; always guessing the measured median gives 15%), too strong in 21 of 26, with the right sign in 48 of 62 changes over 0.1 eV. Whether the flat cluster of six is the lower gave the observed wetting in 50 of 59 pairs, and wrongly said 'wets' in 9 and 'does not wet' in 0, while guessing that metals alone are wetted gets 50. No nitride, silica or passivated face was among these. The search can miss a form's lowest cluster, and the slab, its mesh or a sheet's cell can be too small. A search of twice the effort from another seed, on 25 random pairs whose surface mostly stays intact, ended over 0.1 eV lower for 8 of 129 structures and as much higher for 1 (by at most 1.2 eV, or 11% of that one's binding against free atoms). It found 6 forms that the first hadn't, and missed 3. With a denser mesh (and a metal one layer thicker) or a wider sheet, the binding per atom of 12 clusters of four against free atoms moved by at most 0.09 eV (2%). Heaped less flat moved by at most 0.11 eV (10% of its mean size), but for one case whose new search missed the lowest heap, by 2.0 eV."], "members": [{"member": "Ag", "note": "Its heaped form reaches 1.5 Å deeper than the flat one, into the surface or a hollow of it, and so isn't a mound on top. In PBEsol and rev-vdW-DF2 its lone adatom is another, from a wider search. Its own record lists doubts.", "r²SCAN+rVV10": 0.7, "PBEsol": 0.7, "rev-vdW-DF2": 0.51}, {"member": "Au", "note": "A reacted structure lies 0.6 eV lower in r²SCAN+rVV10. In PBEsol and rev-vdW-DF2 its lone adatom is another, from a wider search. Its own record lists doubts.", "PBEsol": 0.69}, {"member": "Bi", "note": "In rev-vdW-DF2 its lone adatom is another, from a wider search. Its own record lists doubts.", "r²SCAN+rVV10": 0.31, "PBEsol": 0.33, "rev-vdW-DF2": 0.3}, {"member": "Cu", "note": "Its heaped form reaches 2.5 Å deeper than the flat one, into the surface or a hollow of it, and so isn't a mound on top. A reacted structure lies 0.8 eV lower in r²SCAN+rVV10. In rev-vdW-DF2 its lone adatom is another, from a wider search. Its own record lists doubts.", "r²SCAN+rVV10": -0.23, "PBEsol": -0.45, "rev-vdW-DF2": -0.32}, {"member": "In", "note": "Its flat form's atoms differ in height by 1.2 Å, so that form isn't a level layer. In rev-vdW-DF2 its lone adatom is another, from a wider search. Its own record lists doubts.", "r²SCAN+rVV10": 0.03}, {"member": "Mg", "note": "Its flat form's atoms differ in height by 2.0 Å, so that form isn't a level layer. Its own record lists doubts.", "r²SCAN+rVV10": 0.8, "PBEsol": 0.89, "rev-vdW-DF2": 0.56}, {"member": "Nb", "note": "Its flat form's atoms differ in height by 1.5 Å, so that form isn't a level layer. A reacted structure lies 0.5 eV lower in r²SCAN+rVV10. Its own record lists doubts.", "r²SCAN+rVV10": -1.63, "PBEsol": -1.72, "rev-vdW-DF2": -1.6}, {"member": "Sb", "note": "Its own record lists doubts.", "r²SCAN+rVV10": 0.12, "PBEsol": 0.15, "rev-vdW-DF2": 0.13}, {"member": "Sn", "note": "Its flat form's atoms differ in height by 1.2 Å, so that form isn't a level layer. Its own record lists doubts.", "r²SCAN+rVV10": 0.95, "PBEsol": 0.81, "rev-vdW-DF2": 0.87}, {"member": "Zn", "note": "Its own record lists doubts.", "r²SCAN+rVV10": 1.29, "PBEsol": 1.22, "rev-vdW-DF2": 1.03}]}, {"quantity": "binding per atom, against lone adatoms, in eV", "methods_and_checks": ["Slab DFT in our DFT code, on the lowest flat and heaped clusters that a search with learned potentials and DFT found. Each semilocal method relaxed those, and any hybrid's or VASP's values are single points. A positive binding is a gain. One that breaks or much stretches a bond of the slab counts as reacted, and is used only where no other was found, or where most clusters react. A cluster is heaped if an atom sits on top of others, or stands over 1.2 Å above one and clearly further from the slab, so an upright one counts. Any other is called flat, and can be tilted, puckered or even three-dimensional. Either may be a saddle. This method missed our own marks against measurements. In r²SCAN+rVV10, dimers' binding on metals had a median error of 47% (0.09 eV; always guessing the measured median gives 34%), too strong in 6 of 14, with the right sign in 10 of 11 changes over 0.1 eV. Lone atoms' binding, nearly all on metals, had a median error of 26% (0.53 eV; always guessing the measured median gives 15%), too strong in 21 of 26, with the right sign in 48 of 62 changes over 0.1 eV. Whether the flat cluster of six is the lower gave the observed wetting in 50 of 59 pairs, and wrongly said 'wets' in 9 and 'does not wet' in 0, while guessing that metals alone are wetted gets 50. No nitride, silica or passivated face was among these. The search can miss a form's lowest cluster, and the slab, its mesh or a sheet's cell can be too small. A search of twice the effort from another seed, on 25 random pairs whose surface mostly stays intact, ended over 0.1 eV lower for 8 of 129 structures and as much higher for 1 (by at most 1.2 eV, or 11% of that one's binding against free atoms). It found 6 forms that the first hadn't, and missed 3. With a denser mesh (and a metal one layer thicker) or a wider sheet, the binding per atom of 12 clusters of four against free atoms moved by at most 0.09 eV (2%). Heaped less flat moved by at most 0.11 eV (10% of its mean size), but for one case whose new search missed the lowest heap, by 2.0 eV."], "members": [{"member": "Ag", "note": "Its heaped form reaches 1.5 Å deeper than the flat one, into the surface or a hollow of it, and so isn't a mound on top. In PBEsol and rev-vdW-DF2 its lone adatom is another, from a wider search. Its own record lists doubts.", "r²SCAN+rVV10": 0.39, "PBEsol": 0.31, "rev-vdW-DF2": 0.24}, {"member": "Al", "note": "Its flat form's atoms differ in height by 0.9 Å, so that form isn't a level layer. Its own record lists doubts.", "r²SCAN+rVV10": 0.55, "PBEsol": 0.57, "rev-vdW-DF2": 0.57}, {"member": "Au", "note": "A reacted structure lies 0.6 eV lower in r²SCAN+rVV10. In PBEsol and rev-vdW-DF2 its lone adatom is another, from a wider search. Its own record lists doubts.", "r²SCAN+rVV10": 0.28, "PBEsol": 0.23}, {"member": "Bi", "note": "In rev-vdW-DF2 its lone adatom is another, from a wider search. Its own record lists doubts.", "r²SCAN+rVV10": 0.5, "PBEsol": 0.48, "rev-vdW-DF2": 0.35}, {"member": "Cu", "note": "In r²SCAN+rVV10 the lone adatom has sunk into the surface, while 4 of the 5 atoms of the cluster that the energies use lie over 1.5 Å higher. So its bindings against lone adatoms include the cost of bringing those up, and don't say how atoms bind when they meet on top of the surface. Its heaped form reaches 2.5 Å deeper than the flat one, into the surface or a hollow of it, and so isn't a mound on top. A reacted structure lies 0.8 eV lower in r²SCAN+rVV10. In rev-vdW-DF2 its lone adatom is another, from a wider search. Its own record lists doubts.", "r²SCAN+rVV10": -0.05, "PBEsol": -0.22, "rev-vdW-DF2": -0.09}, {"member": "In", "note": "Its flat form's atoms differ in height by 1.2 Å, so that form isn't a level layer. In rev-vdW-DF2 its lone adatom is another, from a wider search. Its own record lists doubts.", "PBEsol": 0.28, "rev-vdW-DF2": 0.12}, {"member": "Mg", "note": "Its flat form's atoms differ in height by 2.0 Å, so that form isn't a level layer. Its own record lists doubts.", "r²SCAN+rVV10": 0.17, "PBEsol": 0.17, "rev-vdW-DF2": 0.12}, {"member": "Nb", "note": "Its flat form's atoms differ in height by 1.5 Å, so that form isn't a level layer. A reacted structure lies 0.5 eV lower in r²SCAN+rVV10. Its own record lists doubts.", "r²SCAN+rVV10": 0.14, "PBEsol": 0.23, "rev-vdW-DF2": 0.27}, {"member": "Sb", "note": "Its own record lists doubts.", "r²SCAN+rVV10": 0.46, "PBEsol": 0.44, "rev-vdW-DF2": 0.31}, {"member": "Sn", "note": "Its flat form's atoms differ in height by 1.2 Å, so that form isn't a level layer. Its own record lists doubts.", "rev-vdW-DF2": 0.31}, {"member": "Zn", "note": "Its own record lists doubts.", "r²SCAN+rVV10": 0.28, "PBEsol": 0.33, "rev-vdW-DF2": 0.14}]}, {"quantity": "energy per atom over the bulk metal, in eV", "methods_and_checks": ["Slab DFT in our DFT code, on the lowest flat and heaped clusters that a search with learned potentials and DFT found. Each semilocal method relaxed those, and any hybrid's or VASP's values are single points. A positive binding is a gain. One that breaks or much stretches a bond of the slab counts as reacted, and is used only where no other was found, or where most clusters react. A cluster is heaped if an atom sits on top of others, or stands over 1.2 Å above one and clearly further from the slab, so an upright one counts. Any other is called flat, and can be tilted, puckered or even three-dimensional. Either may be a saddle. This method missed our own marks against measurements. In r²SCAN+rVV10, dimers' binding on metals had a median error of 47% (0.09 eV; always guessing the measured median gives 34%), too strong in 6 of 14, with the right sign in 10 of 11 changes over 0.1 eV. Lone atoms' binding, nearly all on metals, had a median error of 26% (0.53 eV; always guessing the measured median gives 15%), too strong in 21 of 26, with the right sign in 48 of 62 changes over 0.1 eV. Whether the flat cluster of six is the lower gave the observed wetting in 50 of 59 pairs, and wrongly said 'wets' in 9 and 'does not wet' in 0, while guessing that metals alone are wetted gets 50. No nitride, silica or passivated face was among these. The search can miss a form's lowest cluster, and the slab, its mesh or a sheet's cell can be too small. A search of twice the effort from another seed, on 25 random pairs whose surface mostly stays intact, ended over 0.1 eV lower for 8 of 129 structures and as much higher for 1 (by at most 1.2 eV, or 11% of that one's binding against free atoms). It found 6 forms that the first hadn't, and missed 3. With a denser mesh (and a metal one layer thicker) or a wider sheet, the binding per atom of 12 clusters of four against free atoms moved by at most 0.09 eV (2%). Heaped less flat moved by at most 0.11 eV (10% of its mean size), but for one case whose new search missed the lowest heap, by 2.0 eV."], "members": [{"member": "Ag", "note": "Its heaped form reaches 1.5 Å deeper than the flat one, into the surface or a hollow of it, and so isn't a mound on top. In PBEsol and rev-vdW-DF2 its lone adatom is another, from a wider search. Its own record lists doubts.", "r²SCAN+rVV10": 0.47, "PBEsol": 0.44, "rev-vdW-DF2": 0.4}, {"member": "Al", "note": "Its flat form's atoms differ in height by 0.9 Å, so that form isn't a level layer. Its own record lists doubts.", "r²SCAN+rVV10": 0.18, "PBEsol": 0.24, "rev-vdW-DF2": 0.15}, {"member": "Au", "note": "A reacted structure lies 0.6 eV lower in r²SCAN+rVV10. In PBEsol and rev-vdW-DF2 its lone adatom is another, from a wider search. Its own record lists doubts.", "r²SCAN+rVV10": 0.41, "PBEsol": 0.34}, {"member": "Cu", "note": "Its heaped form reaches 2.5 Å deeper than the flat one, into the surface or a hollow of it, and so isn't a mound on top. A reacted structure lies 0.8 eV lower in r²SCAN+rVV10. In rev-vdW-DF2 its lone adatom is another, from a wider search. Its own record lists doubts.", "r²SCAN+rVV10": 0.74, "PBEsol": 0.7, "rev-vdW-DF2": 0.61}, {"member": "Mg", "note": "Its flat form's atoms differ in height by 2.0 Å, so that form isn't a level layer. Its own record lists doubts.", "r²SCAN+rVV10": -0.28, "PBEsol": -0.23, "rev-vdW-DF2": -0.25}, {"member": "Nb", "note": "Its flat form's atoms differ in height by 1.5 Å, so that form isn't a level layer. A reacted structure lies 0.5 eV lower in r²SCAN+rVV10. Its own record lists doubts.", "r²SCAN+rVV10": 0.91, "PBEsol": 0.96, "rev-vdW-DF2": 0.95}, {"member": "Zn", "note": "Its own record lists doubts.", "r²SCAN+rVV10": 0.15, "PBEsol": 0.18, "rev-vdW-DF2": 0.1}], "agreement": {"margin": 0.04, "all methods": {"on_each_member's_sign": {"agree": 7, "disagree": 0}, "on_each_pair's_order": {"agree": 20, "disagree": 0, "too_close_to_tell": 1}}, "PBEsol against r²SCAN+rVV10": {"on_each_member's_sign": {"agree": 7, "disagree": 0}, "on_each_pair's_order": {"agree": 20, "disagree": 0, "too_close_to_tell": 1}, "mean_difference": 0.00714, "mean_absolute_difference_as_percent_of_the_mean_size": 10.5, "mean_absolute_difference_in_changes_between_members_as_percent_of_their_mean_size": 12.9}, "rev-vdW-DF2 against r²SCAN+rVV10": {"on_each_member's_sign": {"agree": 6, "disagree": 0}, "on_each_pair's_order": {"agree": 14, "disagree": 0, "too_close_to_tell": 1}, "mean_difference": -0.035, "mean_absolute_difference_as_percent_of_the_mean_size": 12.8, "mean_absolute_difference_in_changes_between_members_as_percent_of_their_mean_size": 14.6}}}]}